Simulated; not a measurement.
{"series": "Adsorption of AlMe2Cl on AlN(0001)", "what_changes": "how the surface is ended", "about": "These values are gathered from the members' own records, and the series may have further members that aren't given here. A pair of members is compared in the methods that have both. The methods disagree on it if two put it in opposite orders, each by more than any stated margin, and it's otherwise too close to tell if one is within that margin. Signs are counted likewise. A percentage is null where the mean size is within the margin. Agreement between methods doesn't show that they're right.", "quantities": [{"quantity": "adsorption energy, in eV", "methods_and_checks": ["Plane-wave PAW DFT, with one adsorbate in a periodic slab's cell. A learned potential proposed the poses, r²SCAN+rVV10 relaxed the best, and the other functionals took its lowest structure, which they relaxed again on metals and left as it was elsewhere, so another form may be lower in them. Each value is for the lowest structure found in which the adsorbate stays whole, counted from the clean slab and the free adsorbate, and is negative for binding. A member that reacted in every start, or in effect in its lowest structure, is missing. Reactions weren't searched for and no barrier was calculated, so a member with no remark on a lower product may be only metastable too. Members can also differ in their cell, as each one's coverage shows, and unlike surfaces in their slab's thickness and in how fully they're ended."], "members": [{"member": "AlN(0001), with three F for every four top Al atoms", "note": "1.0 per nm²; Al bonded to the surface's F at 1.77 Å, with 5 Al–F bonds of the slab opened; counted from the monomer, though its vapour can be largely dimers; the search also met a lower product of a reaction, at -3.95 eV in r²SCAN+rVV10; its class is unchecked against measurements", "r²SCAN+rVV10": -3.38, "rev-vdW-DF2": -2.81, "RPBE-D3": -2.81, "HSE06-D3": -3.51, "ωB97M-V": -3.18}, {"member": "AlN(0001), with NH₂ on three in four of the top Al atoms and NH₃ on the rest", "note": "1.0 per nm²; Al bonded to the surface's N at 2.03 Å, hydrogen-bonded; counted from the monomer, though its vapour can be largely dimers; its class is unchecked against measurements", "r²SCAN+rVV10": -1.41, "rev-vdW-DF2": -1.18, "RPBE-D3": -1.31, "HSE06-D3": -1.47, "ωB97M-V": -1.42}, {"member": "AlN(0001), with OH on three in four of the top Al atoms and H₂O on the rest", "note": "1.0 per nm²; Al bonded to the surface's O at 1.87 Å, hydrogen-bonded; counted from a metastable form of the clean slab; counted from the monomer, though its vapour can be largely dimers; its class is unchecked against measurements", "r²SCAN+rVV10": -1.79, "rev-vdW-DF2": -1.58, "RPBE-D3": -1.37, "HSE06-D3": -1.87, "ωB97M-V": -1.66}], "agreement": {"margin": 0.05, "all methods": {"on_each_member's_sign": {"agree": 3, "disagree": 0}, "on_each_pair's_order": {"agree": 3, "disagree": 0}}, "rev-vdW-DF2 against r²SCAN+rVV10": {"on_each_member's_sign": {"agree": 3, "disagree": 0}, "on_each_pair's_order": {"agree": 3, "disagree": 0}, "mean_difference": 0.337, "mean_absolute_difference_as_percent_of_the_mean_size": 15.3, "mean_absolute_difference_in_changes_between_members_as_percent_of_their_mean_size": 18.3}, "RPBE-D3 against r²SCAN+rVV10": {"on_each_member's_sign": {"agree": 3, "disagree": 0}, "on_each_pair's_order": {"agree": 3, "disagree": 0}, "mean_difference": 0.363, "mean_absolute_difference_as_percent_of_the_mean_size": 16.6, "mean_absolute_difference_in_changes_between_members_as_percent_of_their_mean_size": 23.9}, "HSE06-D3 against r²SCAN+rVV10": {"on_each_member's_sign": {"agree": 3, "disagree": 0}, "on_each_pair's_order": {"agree": 3, "disagree": 0}, "mean_difference": -0.09, "mean_absolute_difference_as_percent_of_the_mean_size": 4.1, "mean_absolute_difference_in_changes_between_members_as_percent_of_their_mean_size": 3.6}, "ωB97M-V against r²SCAN+rVV10": {"on_each_member's_sign": {"agree": 3, "disagree": 0}, "on_each_pair's_order": {"agree": 3, "disagree": 0}, "mean_difference": 0.107, "mean_absolute_difference_as_percent_of_the_mean_size": 5.2, "mean_absolute_difference_in_changes_between_members_as_percent_of_their_mean_size": 10.7}}}]}